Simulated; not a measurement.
{"formula": "AgSb5O13", "space_group": "Cmcm", "property": "orbital make-up of the electronic states", "method": {"name": "r²SCAN, with Löwdin's projections of the states", "program": "our DFT code", "known_error": "In our tests on 61 crystals, our DFT code and VASP agreed within 0.05 eV on a centre and 1 point on a share nine times in ten, but another choice of orbitals often changes a share by 10 to 60% of itself, and typically moves a centre by 0.1 eV, or by 0.3 for an early metal's d and 0.7 for a metal's p."}, "notes": ["Our DFT code projects the states on free atoms' orbitals, made orthogonal by Löwdin's method, and our own script averages over energy, so counts and shares are approximate.", "A shell's centre is the mean energy of the middle 80% of its filled states, over all its element's atoms, and its marks are the means around their 10% and 90% points. Its count includes its share of the bonds, so a formally empty shell has one too.", "What a shell has below the lowest energy that is counted, as in the 2s bands of N, O and F, is left out, so its count can be short.", "Energies are from the valence-band top, and states are counted down to −12 eV, or −17 for Sb 5s. A shell may have gaps between its marks, so its centre is a mean and needn't be a level. Weight in a distant band can pull a mark far out, and the centre too.", "The shares of the highest filled and the lowest empty state are means over any states that are degenerate with them. Those within 0.3 eV can differ, since a flatter band nearby can outweigh that state.", "The rest of the states lies in shells that aren't named, such as most elements' outer s, or in no orbital, as between the atoms. Most metals' empty p shells aren't projected on, so their neighbours' counts and shares take in part of that weight.", "These states are calculated without spin–orbit coupling, which would split Sb 5p.", "The remaining notes are on the crystal's structure and ground state.", "r²SCAN puts Cu's and Ag's filled d levels too high, so such a compound's gap is typically 0.8 to 1.5 eV too narrow, and can close.", "With spin–orbit coupling a gap in r²SCAN is usually too narrow, so it needn't be nearer the real one than the gap without."], "caution": "The crystal's structure or ground state is in some doubt; see the notes after the results.", "structure": {"cell": {"a": 6.605, "b": 8.915, "c": 16.584}, "sites": [["Ag", "4c", 0, 0.1311, 0.25], ["Sb", "4a", 0, 0, 0], ["Sb", "8f", 0, 0.232, 0.6395], ["Sb", "8f", 0, 0.3853, 0.0794], ["O", "4c", 0, 0.8266, 0.25], ["O", "8e", 0.3105, 0, 0], ["O", "8f", 0, 0.0138, 0.6148], ["O", "8f", 0, 0.2261, 0.5103], ["O", "8f", 0, 0.4466, 0.6526], ["O", "16h", 0.2023, 0.27, 0.1352]], "relaxed_in": "r²SCAN", "starting_structure": "a guess, made by putting other elements into another crystal's structure, and relaxing or resizing it with learned potentials"}, "values": {"filled_shells": {"Ag 4d": {"electrons_per_atom": 9.9, "centre_eV": -0.51, "lower_mark_eV": -2.1, "upper_mark_eV": -0.1}, "Sb 5s": {"electrons_per_atom": 0.7, "centre_eV": -9.13, "lower_mark_eV": -10.4, "upper_mark_eV": -5.9}, "Sb 5p": {"electrons_per_atom": 1.1, "centre_eV": -5.62, "lower_mark_eV": -7.8, "upper_mark_eV": -3.2}, "O 2p": {"electrons_per_atom": 5.0, "centre_eV": -3.27, "lower_mark_eV": -7.2, "upper_mark_eV": -1.3}}, "shares_within_0.3_eV_of_the_valence_band_top_percent": {"Ag 4d": 77, "O 2p": 20, "Sb 5p": 1, "the rest": 2}, "shares_within_0.3_eV_of_the_conduction_band_bottom_percent": {"Sb 5s": 43, "O 2p": 25, "Sb 5p": 1, "the rest": 32}, "shares_of_the_highest_filled_state_percent": {"Ag 4d": 73, "O 2p": 25, "Sb 5s": 1, "the rest": 2}, "shares_of_the_lowest_empty_state_percent": {"Sb 5s": 44, "O 2p": 21, "the rest": 35}}, "ground_state": {"method": "r²SCAN", "program": "our DFT code", "energy_above_hull_meV_per_atom": 0, "magnetic_order": "none"}, "notes_on_the_results": {"notes": ["The remaining notes are on the crystal's structure and ground state.", "The ground state's band edges weren't searched for again with spin–orbit coupling, so its gap with that may be too wide."]}, "run_times": {"this_property": ["Our DFT code, r²SCAN single point with density of states (38 atoms, 108 k-points, 484-point k-mesh for the density of states): 88 s on 16 vCPUs (AMD EPYC)."]}}